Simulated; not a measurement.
{"series": "Adsorption of SiMe3(NMe2) on TiN(111), beyond DFT", "what_changes": "how the surface is ended", "about": "These values are gathered from the members' own records, and the series may have further members that aren't given here. A pair of members is compared in the methods that have both. The methods disagree on it if two put it in opposite orders, each by more than any stated margin, and it's otherwise too close to tell if one is within that margin. Signs are counted likewise. A percentage is null where the mean size is within the margin. Agreement between methods doesn't show that they're right.", "quantities": [{"quantity": "adsorption energy, in eV", "methods_and_checks": ["Plane-wave PAW DFT, with one adsorbate in a periodic slab's cell. A learned potential proposed the poses, r²SCAN+rVV10 relaxed the best, and the other functionals took its lowest structure, which they relaxed again on metals and left as it was elsewhere, so another form may be lower in them. Each value is for the lowest structure found in which the adsorbate stays whole, counted from the clean slab and the free adsorbate, and is negative for binding. A member that reacted in every start, or in effect in its lowest structure, is missing. Reactions weren't searched for and no barrier was calculated, so a member with no remark on a lower product may be only metastable too. Members can also differ in their cell, as each one's coverage shows, and unlike surfaces in their slab's thickness and in how fully they're ended. The methods beyond DFT are single points on r²SCAN+rVV10's structures. The RPA takes the whole slab and PBEsol's orbitals, and rSE adds renormalised single excitations. A CCSD(T)-corrected value is RPA+rSE's on the slab, or failing that r²SCAN+rVV10's, plus CCSD(T)'s difference from it on a capped cluster."], "members": [{"member": "TiN(111), with a full layer of NH in the places of the next N", "note": "1.1 per nm²; hydrogen-bonded; in r²SCAN+rVV10 its class is unchecked against measurements; in RPA its class is unchecked against measurements", "RPA": -0.51, "r²SCAN+rVV10": -0.66, "rev-vdW-DF2": -0.59, "vdW-DF2": -0.6}, {"member": "TiN(111), with a full layer of O in the places of the next N", "note": "1.1 per nm²; N bonded to the surface's Ti at 2.11 Å, with 3 Ti–N bonds of the slab opened; in r²SCAN+rVV10 its class is unchecked against measurements; in RPA its class is unchecked against measurements", "RPA": -1.13, "r²SCAN+rVV10": -1.3, "rev-vdW-DF2": -1.15, "vdW-DF2": -1.68}, {"member": "TiN(111), with a full layer of O in the places of the next N, and H on one O in three", "note": "1.1 per nm²; hydrogen-bonded; in r²SCAN+rVV10 its class is unchecked against measurements; in RPA its class is unchecked against measurements", "RPA": -1.01, "r²SCAN+rVV10": -1.21, "rev-vdW-DF2": -1.12, "vdW-DF2": -1.01}], "agreement": {"margin": 0.05, "all methods": {"on_each_member's_sign": {"agree": 3, "disagree": 0}, "on_each_pair's_order": {"agree": 2, "disagree": 0, "too_close_to_tell": 1}}, "r²SCAN+rVV10 against RPA": {"on_each_member's_sign": {"agree": 3, "disagree": 0}, "on_each_pair's_order": {"agree": 3, "disagree": 0}, "mean_difference": -0.173, "mean_absolute_difference_as_percent_of_the_mean_size": 19.6, "mean_absolute_difference_in_changes_between_members_as_percent_of_their_mean_size": 8.1}, "rev-vdW-DF2 against RPA": {"on_each_member's_sign": {"agree": 3, "disagree": 0}, "on_each_pair's_order": {"agree": 2, "disagree": 0, "too_close_to_tell": 1}, "mean_difference": -0.07, "mean_absolute_difference_as_percent_of_the_mean_size": 7.9, "mean_absolute_difference_in_changes_between_members_as_percent_of_their_mean_size": 14.5}, "vdW-DF2 against RPA": {"on_each_member's_sign": {"agree": 3, "disagree": 0}, "on_each_pair's_order": {"agree": 3, "disagree": 0}, "mean_difference": -0.213, "mean_absolute_difference_as_percent_of_the_mean_size": 24.2, "mean_absolute_difference_in_changes_between_members_as_percent_of_their_mean_size": 88.7}}}]}